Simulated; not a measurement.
{"subject": "Diffusion of Zn along the Σ5 (210)[001] symmetric tilt boundary of Al (fcc)", "series": ["Solutes and the host's own atoms diffusing along the Σ5 (210)[001] symmetric tilt boundary of Al (fcc), in which the moving element changes", "Diffusion of Zn along grain boundaries of Al (fcc), in which the boundary changes", "Diffusion of Zn along the Σ5 (210)[001] symmetric tilt boundary of metals, in which the host changes"], "method": "Plane-wave PAW r²SCAN, at a cutoff of 360 eV, with no spin–orbit coupling, zero-point energy, tunnelling or entropy. The periodic cell has 160 sites and one defect, 8.9 Å from its images. Its size is fixed, as are the atoms at its second boundary, 14.8 Å away. The perfect crystal's cell has 108 sites, and meshes that are about as dense. A learned potential proposed the defect's forms and the hops between them, some of several atoms at once, within about 4.5 Å of the boundary. An optimiser of ours then relaxed on r²SCAN's forces the forms that might be lowest, and the forms and saddles of the lowest routes, aiming at 0.03 eV/Å, on 4 k-points and with a Gaussian smearing of 0.25 eV. Those runs had no spin. It passed by those of the host's hops that the potential, corrected by the case's DFT results, put about 0.3 eV or more under their route's top. Each relaxed hop was traced from end to end, in steps that move no atom by more than about 1 Å, so a short one may have no points but its ends and its top. No frequencies were calculated. Each energy is a single point on 21 k-points, with a search for lower electronic states, extrapolated from a smearing of 0.15 eV. There the program solves a few k-points and interpolates to the rest, and the search's trials take a coarser mesh. The other methods are such single points on r²SCAN's deciding structures, on 21 k-points, scaled to their own volume of Al: PBEsol (300 eV, lengths × 1.0048) and RPBE (300 eV, lengths × 1.0177). Lengths, charges and moments are r²SCAN's. A route is a chain of hops that carries Zn on without end, at least partly along the named direction, and its migration barrier is its highest point over that defect's lowest form. A guest and its vacancy or extra atom travel together, within about half the cell's width, so routes on which they part are left out. Each activation energy counts from the lowest state in its own cell, so where the boundary binds the mover it can have a higher one than the crystal and still carry more. An activation energy adds the cost of forming that defect from the lowest state of Zn in the same cell, with the host's atoms taken from or given to the perfect crystal.", "known_errors": "In random cases without a gap, a second search, twice as hard and on another potential, changed the easiest direction's value by 0.03 eV on average (2% of the mean value), and by over 0.1 eV in 4 of 32, and the other direction's by 0.02 eV on average (1% of the mean value), and by over 0.1 eV in 3 of 32. In tests, mostly of metals' grain boundaries, a new search in a cell of about twice the area changed the easiest direction's value by 0.15 eV on average (8% of the mean value), and by over 0.1 eV in 7 of 12, and the other direction's by 0.13 eV on average (6% of the mean value), and by over 0.1 eV in 3 of 11. One ordered boundary or interface at 0 K isn't a real one, which is more disordered and has many routes.", "lab_check": "This sort missed its lab check, of activation energies in metals. Differences between guests in one metal were off by 0.41 eV, or 148% of their measured size. Differences between metals' self-diffusion were off by 0.50 eV, or 54% of their measured size. Most guests' measurements are of the triple product, which includes segregation, and were compared with the route's top over the guest in the perfect crystal. The median of three of our higher-energy boundaries stood for a polycrystal. Each was taken in its easiest direction, though a real polycrystal needs the harder ones too.", "clean_boundary": {"method": "r²SCAN", "crystal": "fcc", "sigma": 5, "disorientation_deg": 36.87, "energy_J_m2": 0.65, "excess_volume_A": 0.49, "work_of_separation_J_m2": 1.67, "roomiest_hole_radius_A": 2.34, "roomiest_hole_radius_in_the_bulk_A": 2.0, "repeat_in_coincidence_cells": 1, "found_by": "A search of 1,592 trials on interatomic potentials, ranked by the learned PET-MAD, varied the grains' slide, the boundary's number of atoms and its repeat, at the crystal's composition. r²SCAN relaxed the lowest candidates, and this is the lowest of those that ended soundly, or the simplest that ties with it."}, "in_the_perfect_crystal": [{"defect": "Zn on a site", "searched": {"PET-MAD": {"starts": 5, "forms": 1}, "r²SCAN": {"forms": 1}}, "forms": [{"form": "A", "Zn": {"neighbours_A": {"Al": [2.81, 2.81, 2.81, 2.82, 2.82, 2.82, 2.82, 2.82, 2.82, 2.82, 2.82, 2.82]}, "next_atom_beyond_those_A": 3.99, "Voronoi_volume_A3": 15.8, "from_the_nearest_Al_site_A": 0.01}, "over_the_lowest_form_eV": {"r²SCAN": 0.0}}], "lowest_form_over_the_lowest_state_of_Zn_here_eV": {"r²SCAN": 0.0, "PBEsol": 0.0, "RPBE": 0.0}}, {"defect": "Zn in place of Al, with one Al vacancy", "searched": {"PET-MAD": {"starts": 20, "forms": 6, "paths": 18}, "r²SCAN": {"forms": 6, "paths": 2, "further_tops_looked_at": 4}}, "forms": [{"form": "A", "Zn": {"neighbours_A": {"Al": [2.75, 2.76, 2.76, 2.76, 2.81, 2.82, 2.84, 2.84, 2.84, 2.84, 2.86]}, "next_atom_beyond_those_A": 3.93, "Voronoi_volume_A3": 16.8, "from_the_nearest_Al_site_A": 0.06}, "emptiest_Al_site_before_it_was_emptied": {"neighbours_A": {"Al": [2.82, 2.82, 2.82, 2.82, 2.82, 2.82, 2.82, 2.82, 2.82, 2.82, 2.82, 2.82]}, "next_atom_beyond_those_A": 3.99, "Voronoi_volume_A3": 15.9}, "nearest_atom_to_that_site_now_A": 2.77, "Zn_to_that_A": 2.77, "over_the_lowest_form_eV": {"r²SCAN": 0.0}}, {"form": "B", "Zn": {"neighbours_A": {"Al": [2.82, 2.82, 2.82, 2.82, 2.82, 2.82, 2.82, 2.82, 2.82, 2.82, 2.83, 2.83]}, "next_atom_beyond_those_A": 3.99, "Voronoi_volume_A3": 15.9, "from_the_nearest_Al_site_A": 0.01}, "emptiest_Al_site_before_it_was_emptied": {"neighbours_A": {"Al": [2.82, 2.82, 2.82, 2.82, 2.82, 2.82, 2.82, 2.82, 2.82, 2.82, 2.82, 2.82]}, "next_atom_beyond_those_A": 3.99, "Voronoi_volume_A3": 15.9}, "nearest_atom_to_that_site_now_A": 2.78, "Zn_to_that_A": 7.47, "over_the_lowest_form_eV": {"r²SCAN": 0.05}}], "lowest_form_over_the_lowest_state_of_Zn_here_eV": {"r²SCAN": 0.69, "PBEsol": 0.73, "RPBE": 0.6}, "main_hops": [{"hop": 1, "between_forms": ["A", "A"], "atoms_that_move_A": [["Zn", 2.71]], "Zn_at_the_top": {"neighbours_A": {"Al": [2.53, 2.53, 2.53, 2.53]}, "next_atom_beyond_those_A": 3.07, "Voronoi_volume_A3": 19.5}, "top_over_its_two_ends_eV": {"r²SCAN": [0.46, 0.46]}, "top_over_the_lowest_form_eV": {"r²SCAN": 0.46}}, {"hop": 2, "between_forms": ["A", "A"], "atoms_that_move_A": [["Al", 2.71]], "Al_at_the_top": {"neighbours_A": {"Zn": [2.53], "Al": [2.58, 2.59, 2.62, 3.01, 3.01, 3.12, 3.12]}, "next_atom_beyond_those_A": 3.63, "Voronoi_volume_A3": 19.9}, "top_over_its_two_ends_eV": {"r²SCAN": [0.71, 0.71]}, "top_over_the_lowest_form_eV": {"r²SCAN": 0.71}}], "lowest_route_in_any_direction": {"hops_in_a_repeat": 4, "repeat_A": 2.83, "highest_hop": 2, "migration_barrier_eV": {"r²SCAN": 0.71, "PBEsol": 0.56, "RPBE": 0.57}}}, {"defect": "Zn as an interstitial, or on a site beside an interstitial Al atom", "not_calculated": "The learned potential put this defect's forms, and any routes that it found, over 1 eV above another's."}], "at_the_boundary": [{"defect": "Zn on a site", "searched": {"PET-MAD": {"starts": 21, "forms": 5}, "r²SCAN": {"forms": 1}}, "forms": [{"form": "A", "Zn": {"height_A": 1.29, "neighbours_A": {"Al": [2.49, 2.68, 2.7, 2.7, 2.73, 2.75, 2.75, 2.99, 3.0, 3.0]}, "next_atom_beyond_those_A": 3.84, "Voronoi_volume_A3": 16.5, "from_the_nearest_Al_site_A": 0.03}, "over_the_lowest_form_eV": {"r²SCAN": 0.0}}], "lowest_form_over_the_lowest_state_of_Zn_here_eV": {"r²SCAN": 0.0, "PBEsol": 0.01, "RPBE": 0.0}}, {"defect": "Zn in place of Al, with one Al vacancy", "searched": {"PET-MAD": {"starts": 115, "forms": 88, "paths": 302}, "r²SCAN": {"forms": 15, "paths": 12, "further_tops_looked_at": 15}}, "forms": [{"form": "A", "Zn": {"height_A": 1.29, "neighbours_A": {"Al": [2.48, 2.66, 2.67, 2.67, 2.75, 2.76, 2.79, 2.92, 2.98, 2.98]}, "next_atom_beyond_those_A": 3.8, "Voronoi_volume_A3": 16.2, "from_the_nearest_Al_site_A": 0.02}, "emptiest_Al_site_before_it_was_emptied": {"height_A": 1.27, "neighbours_A": {"Al": [2.54, 2.73, 2.73, 2.73, 2.76, 2.78, 2.78, 2.94, 2.99, 2.99]}, "next_atom_beyond_those_A": 3.86, "Voronoi_volume_A3": 16.9}, "nearest_atom_to_that_site_now_A": 2.1, "Zn_to_that_A": 4.88, "over_the_lowest_form_eV": {"r²SCAN": 0.0}}, {"form": "B", "Zn": {"height_A": 1.3, "neighbours_A": {"Al": [2.48, 2.66, 2.68, 2.7, 2.73, 2.74, 2.76, 2.95, 2.98, 3.01]}, "next_atom_beyond_those_A": 3.79, "Voronoi_volume_A3": 16.2, "from_the_nearest_Al_site_A": 0.03}, "emptiest_Al_site_before_it_was_emptied": {"height_A": 1.27, "neighbours_A": {"Al": [2.54, 2.73, 2.73, 2.73, 2.76, 2.78, 2.78, 2.94, 2.99, 2.99]}, "next_atom_beyond_those_A": 3.86, "Voronoi_volume_A3": 16.9}, "nearest_atom_to_that_site_now_A": 2.1, "Zn_to_that_A": 4.0, "over_the_lowest_form_eV": {"r²SCAN": 0.01}}, {"form": "C", "Zn": {"height_A": 1.97, "neighbours_A": {"Al": [2.74, 2.74, 2.75, 2.76, 2.79, 2.85, 2.86, 2.9, 2.93, 2.96]}, "next_atom_beyond_those_A": 3.87, "Voronoi_volume_A3": 18.5, "from_the_nearest_Al_site_A": 0.05}, "emptiest_Al_site_before_it_was_emptied": {"height_A": 1.27, "neighbours_A": {"Al": [2.54, 2.73, 2.73, 2.73, 2.76, 2.78, 2.78, 2.94, 2.99, 2.99]}, "next_atom_beyond_those_A": 3.86, "Voronoi_volume_A3": 16.9}, "nearest_atom_to_that_site_now_A": 2.14, "Zn_to_that_A": 2.72, "over_the_lowest_form_eV": {"r²SCAN": 0.14}}, {"form": "D", "Zn": {"height_A": 2.81, "neighbours_A": {"Al": [2.68, 2.74, 2.75, 2.77, 2.8, 2.85, 2.88, 2.88, 2.89, 2.9, 2.99]}, "next_atom_beyond_those_A": 3.89, "Voronoi_volume_A3": 17.1, "from_the_nearest_Al_site_A": 0.13}, "emptiest_Al_site_before_it_was_emptied": {"height_A": 1.27, "neighbours_A": {"Al": [2.54, 2.73, 2.73, 2.73, 2.76, 2.78, 2.78, 2.94, 2.99, 2.99]}, "next_atom_beyond_those_A": 3.86, "Voronoi_volume_A3": 16.9}, "nearest_atom_to_that_site_now_A": 2.12, "Zn_to_that_A": 2.61, "over_the_lowest_form_eV": {"r²SCAN": 0.18}}, {"form": "E", "Zn": {"height_A": 1.35, "neighbours_A": {"Al": [2.51, 2.63, 2.66, 2.66, 2.72, 2.85, 2.88, 3.08, 3.09]}, "next_atom_beyond_those_A": 3.72, "Voronoi_volume_A3": 18.1, "from_the_nearest_Al_site_A": 0.18}, "emptiest_Al_site_before_it_was_emptied": {"height_A": 2.91, "neighbours_A": {"Al": [2.73, 2.73, 2.81, 2.82, 2.82, 2.83, 2.83, 2.84, 2.86, 2.86, 2.86, 3.05]}, "next_atom_beyond_those_A": 3.92, "Voronoi_volume_A3": 16.1}, "nearest_atom_to_that_site_now_A": 2.56, "Zn_to_that_A": 2.56, "over_the_lowest_form_eV": {"r²SCAN": 0.19}}, {"form": "F", "Zn": {"height_A": 1.99, "neighbours_A": {"Al": [2.72, 2.73, 2.76, 2.76, 2.8, 2.85, 2.86, 2.88, 2.88, 2.96, 2.97]}, "next_atom_beyond_those_A": 3.98, "Voronoi_volume_A3": 17.2, "from_the_nearest_Al_site_A": 0.04}, "emptiest_Al_site_before_it_was_emptied": {"height_A": 1.97, "neighbours_A": {"Al": [2.76, 2.78, 2.78, 2.83, 2.83, 2.86, 2.87, 2.88, 2.88, 2.93, 2.93]}, "next_atom_beyond_those_A": 3.93, "Voronoi_volume_A3": 17.5}, "nearest_atom_to_that_site_now_A": 2.56, "Zn_to_that_A": 4.0, "over_the_lowest_form_eV": {"r²SCAN": 0.39}}], "lowest_form_over_the_lowest_state_of_Zn_here_eV": {"r²SCAN": 0.41, "PBEsol": 0.41, "RPBE": 0.37}, "main_hops": [{"hop": 1, "between_forms": ["B", "C"], "atoms_that_move_A": [["Zn", 2.73], ["Al", 2.62]], "Zn_at_the_top": {"height_A": 1.33, "neighbours_A": {"Al": [2.49, 2.63, 2.64, 2.76, 2.78, 2.78, 2.93, 2.99, 3.09, 3.24]}, "next_atom_beyond_those_A": 3.81, "Voronoi_volume_A3": 17.6}, "top_over_its_two_ends_eV": {"r²SCAN": [0.37, 0.23]}, "top_over_the_lowest_form_eV": {"r²SCAN": 0.38}}, {"hop": 2, "between_forms": ["D", "E"], "atoms_that_move_A": [["Zn", 2.44]], "Zn_at_the_top": {"height_A": 1.99, "neighbours_A": {"Al": [2.54, 2.54, 2.62, 2.62, 2.75]}, "next_atom_beyond_those_A": 3.05, "Voronoi_volume_A3": 19.0}, "top_over_its_two_ends_eV": {"r²SCAN": [0.24, 0.23]}, "top_over_the_lowest_form_eV": {"r²SCAN": 0.42}}, {"hop": 3, "between_forms": ["D", "one that isn't listed"], "atoms_that_move_A": [["Al", 2.59]], "Al_at_the_top": {"height_A": 1.28, "neighbours_A": {"Zn": [2.59], "Al": [2.6, 2.69, 2.78, 2.97, 3.0, 3.03]}, "next_atom_beyond_those_A": 3.25, "Voronoi_volume_A3": 20.6}, "top_over_the_lowest_form_eV": {"r²SCAN": 0.5}}, {"hop": 4, "between_forms": ["one that isn't listed", "one that isn't listed"], "atoms_that_move_A": [["Al", 2.64]], "Al_at_the_top": {"height_A": 1.27, "neighbours_A": {"Al": [2.59, 2.64, 2.67, 2.75, 2.94, 2.99, 3.2]}, "next_atom_beyond_those_A": 3.3, "Voronoi_volume_A3": 20.9}, "top_over_the_lowest_form_eV": {"r²SCAN": 0.52}}, {"hop": 5, "between_forms": ["one that isn't listed", "one that isn't listed"], "atoms_that_move_A": [["Al", 2.69]], "Al_at_the_top": {"height_A": 1.27, "neighbours_A": {"Al": [2.59, 2.65, 2.67, 2.74, 2.91, 2.97, 3.22]}, "next_atom_beyond_those_A": 3.32, "Voronoi_volume_A3": 20.8}, "top_over_the_lowest_form_eV": {"r²SCAN": 0.53}}, {"hop": 6, "between_forms": ["B", "E"], "atoms_that_move_A": [["Al", 2.46]], "Al_at_the_top": {"height_A": 1.91, "neighbours_A": {"Al": [2.58, 2.6, 2.65, 2.67, 2.95, 3.07, 3.14], "Zn": [2.8]}, "next_atom_beyond_those_A": 3.54, "Voronoi_volume_A3": 19.3}, "top_over_its_two_ends_eV": {"r²SCAN": [0.52, 0.34]}, "top_over_the_lowest_form_eV": {"r²SCAN": 0.53}}, {"hop": 7, "between_forms": ["one that isn't listed", "F"], "atoms_that_move_A": [["Al", 2.64]], "Al_at_the_top": {"height_A": 1.28, "neighbours_A": {"Al": [2.59, 2.65, 2.67, 2.75, 2.93, 2.99, 3.23]}, "next_atom_beyond_those_A": 3.31, "Voronoi_volume_A3": 20.8}, "top_over_the_lowest_form_eV": {"r²SCAN": 0.54}}, {"hop": 8, "between_forms": ["F", "C"], "atoms_that_move_A": [["Al", 2.66]], "Al_at_the_top": {"height_A": 1.28, "neighbours_A": {"Al": [2.6, 2.64, 2.67, 2.73, 3.01, 3.18], "Zn": [2.96]}, "next_atom_beyond_those_A": 3.3, "Voronoi_volume_A3": 20.8}, "top_over_its_two_ends_eV": {"r²SCAN": [0.16, 0.4]}, "top_over_the_lowest_form_eV": {"r²SCAN": 0.55}}], "lowest_route_along_[001]": {"hops_in_a_repeat": 14, "repeat_A": {"[001]": 3.99, "[1-20]": 0.0}, "highest_hop": 6, "migration_barrier_eV": {"r²SCAN": 0.53, "PBEsol": 0.46, "RPBE": 0.41}}, "lowest_route_along_[1-20]": {"hops_in_a_repeat": 10, "repeat_A": {"[001]": 2.0, "[1-20]": 4.47}, "highest_hop": 8, "migration_barrier_eV": {"r²SCAN": 0.55, "PBEsol": 0.55, "RPBE": 0.43}}}, {"defect": "Zn as an interstitial, or on a site beside an interstitial Al atom", "searched": {"PET-MAD": {"starts": 125, "forms": 38, "paths": 715}, "r²SCAN": {"forms": 11, "paths": 10, "further_tops_looked_at": 17}}, "forms": [{"form": "A", "Zn": {"height_A": 0.01, "neighbours_A": {"Al": [2.48, 2.48, 2.58, 2.58, 2.58, 2.58, 2.68, 2.83, 2.83]}, "next_atom_beyond_those_A": 3.34, "Voronoi_volume_A3": 14.1, "from_the_nearest_Al_site_A": 2.24}, "over_the_lowest_form_eV": {"r²SCAN": 0.0}}, {"form": "B", "Zn": {"height_A": 1.3, "neighbours_A": {"Al": [2.57, 2.58, 2.59, 2.67, 2.7, 2.73, 2.8, 2.87, 3.08, 3.13, 3.31]}, "next_atom_beyond_those_A": 3.78, "Voronoi_volume_A3": 16.1, "from_the_nearest_Al_site_A": 0.23}, "Al_atom_farthest_off_a_site": {"height_A": 0.06, "neighbours_A": {"Al": [2.53, 2.56, 2.61, 2.63, 2.65, 2.68, 2.87, 2.91, 3.14, 3.29], "Zn": [2.58]}, "next_atom_beyond_those_A": 4.0, "Voronoi_volume_A3": 14.7, "from_the_nearest_Al_site_A": 2.25}, "Zn_to_that_A": 2.58, "host_atoms_well_off_their_sites": 1, "over_the_lowest_form_eV": {"r²SCAN": 0.26}}, {"form": "C", "Zn": {"height_A": 1.35, "neighbours_A": {"Al": [2.53, 2.58, 2.59, 2.59, 2.59, 2.81, 2.83]}, "next_atom_beyond_those_A": 3.15, "Voronoi_volume_A3": 17.2, "from_the_nearest_Al_site_A": 1.18}, "Al_atom_farthest_off_a_site": {"height_A": 0.1, "neighbours_A": {"Zn": [2.59], "Al": [2.6, 2.64, 2.66, 2.73, 2.86, 2.88, 2.95, 3.06]}, "next_atom_beyond_those_A": 3.39, "Voronoi_volume_A3": 17.4, "from_the_nearest_Al_site_A": 1.9}, "Zn_to_that_A": 2.59, "host_atoms_well_off_their_sites": 3, "over_the_lowest_form_eV": {"r²SCAN": 0.65}}, {"form": "D", "Zn": {"height_A": 2.16, "neighbours_A": {"Al": [2.6, 2.7, 2.7, 2.73, 2.78, 2.79, 2.79, 2.86, 2.87, 3.26, 3.27]}, "next_atom_beyond_those_A": 3.93, "Voronoi_volume_A3": 17.2, "from_the_nearest_Al_site_A": 0.19}, "Al_atom_farthest_off_a_site": {"height_A": 0.06, "neighbours_A": {"Al": [2.62, 2.63, 2.67, 2.68, 2.73, 2.86, 2.89, 2.95, 3.07]}, "next_atom_beyond_those_A": 3.4, "Voronoi_volume_A3": 17.7, "from_the_nearest_Al_site_A": 1.91}, "Zn_to_that_A": 3.97, "host_atoms_well_off_their_sites": 4, "over_the_lowest_form_eV": {"r²SCAN": 0.82}}], "lowest_form_over_the_lowest_state_of_Zn_here_eV": {"r²SCAN": 0.08, "PBEsol": 0.0, "RPBE": 0.07}, "main_hops": [{"hop": 1, "between_forms": ["A", "B"], "atoms_that_move_A": [["Zn", 2.34], ["Al", 2.32]], "Zn_at_the_top": {"height_A": 0.25, "neighbours_A": {"Al": [2.46, 2.5, 2.61, 2.64, 2.68, 2.8, 2.88, 2.89, 2.91]}, "next_atom_beyond_those_A": 3.24, "Voronoi_volume_A3": 15.8}, "top_over_its_two_ends_eV": {"r²SCAN": [0.51, 0.25]}, "top_over_the_lowest_form_eV": {"r²SCAN": 0.51}}, {"hop": 2, "between_forms": ["B", "B"], "atoms_that_move_A": [["Al", 2.27], ["Al", 2.27]], "Al_at_the_top": {"height_A": 0.56, "neighbours_A": {"Zn": [2.48], "Al": [2.54, 2.66, 2.75, 2.79, 2.82, 2.94, 2.94]}, "next_atom_beyond_those_A": 3.23, "Voronoi_volume_A3": 17.4}, "top_over_its_two_ends_eV": {"r²SCAN": [0.31, 0.31]}, "top_over_the_lowest_form_eV": {"r²SCAN": 0.57}}, {"hop": 3, "between_forms": ["D", "one that isn't listed"], "atoms_that_move_A": [["Al", 1.68]], "Al_at_the_top": {"height_A": 0.62, "neighbours_A": {"Al": [2.56, 2.63, 2.69, 2.7, 2.75, 2.77, 3.0, 3.07]}, "next_atom_beyond_those_A": 3.33, "Voronoi_volume_A3": 18.0}, "top_over_the_lowest_form_eV": {"r²SCAN": 0.91}}, {"hop": 4, "between_forms": ["D", "C"], "atoms_that_move_A": [["Zn", 1.72], ["Al", 1.42]], "Zn_at_the_top": {"height_A": 2.04, "neighbours_A": {"Al": [2.45, 2.55, 2.55, 2.7]}, "next_atom_beyond_those_A": 3.04, "Voronoi_volume_A3": 18.0}, "top_over_its_two_ends_eV": {"r²SCAN": [0.1, 0.27]}, "top_over_the_lowest_form_eV": {"r²SCAN": 0.92}}], "lowest_route_along_[001]": {"hops_in_a_repeat": 3, "repeat_A": {"[001]": 3.99, "[1-20]": 0.0}, "highest_hop": 2, "migration_barrier_eV": {"r²SCAN": 0.57, "PBEsol": 0.46, "RPBE": 0.39}}, "lowest_route_along_[1-20]": {"hops_in_a_repeat": 9, "repeat_A": {"[001]": 2.0, "[1-20]": 4.47}, "highest_hop": 4, "migration_barrier_eV": {"r²SCAN": 0.92, "PBEsol": 0.83, "RPBE": 0.64}}}], "result": {"in the perfect crystal": {"carried_in_r²SCAN_by": "Zn in place of Al, with one Al vacancy", "activation_energy_eV": {"r²SCAN": 1.41, "PBEsol": 1.29, "RPBE": 1.17}}, "along [001]": {"carried_in_r²SCAN_by": "Zn as an interstitial, or on a site beside an interstitial Al atom", "activation_energy_eV": {"r²SCAN": 0.65, "PBEsol": 0.46, "RPBE": 0.46}}, "along [1-20]": {"carried_in_r²SCAN_by": "Zn in place of Al, with one Al vacancy", "activation_energy_eV": {"r²SCAN": 0.96, "PBEsol": 0.83, "RPBE": 0.71}}, "segregation_energy_eV_negative_if_bound": {"r²SCAN": -0.21, "PBEsol": -0.19, "RPBE": -0.15}, "easiest_top_over_the_lowest_state_in_the_perfect_crystal_eV": {"r²SCAN": 0.44, "PBEsol": 0.27, "RPBE": 0.31}, "easiest_direction_less_the_perfect_crystal_eV": {"r²SCAN": -0.76, "PBEsol": -0.83, "RPBE": -0.71}, "agreement": "The methods agree on the sign. In r²SCAN, PBEsol and RPBE the activation energy is lower along the boundary. They span 0.12 eV, or 14% of the largest.", "with_the_segregation_energy_counted": {"about": "That difference plus the segregation energy is the change in the activation energy of the flux of Zn, while it's dilute and in equilibrium with the perfect crystal. A strongly bound one soon fills its sites, and then gains less.", "easiest_direction_less_the_perfect_crystal_eV": {"r²SCAN": -0.97, "PBEsol": -1.01, "RPBE": -0.86}, "agreement": "The methods agree on the sign. In r²SCAN, PBEsol and RPBE that flux has a lower activation energy along the boundary. They span 0.15 eV, or 15% of the largest."}, "log10_rates": {"about": "The common logarithm of (kT/h) exp(−E/kT), per second, with that activation energy as E. The prefactor is assumed, and entropies and correlation are left out, so it may be off by a few powers of ten.", "at_100_C": {"easiest direction": {"r²SCAN": 4.1, "PBEsol": 6.7, "RPBE": 6.7, "spread": 2.6}, "perfect crystal": {"r²SCAN": -6.2, "PBEsol": -4.5, "RPBE": -2.9, "spread": 3.3}}, "at_400_C": {"easiest direction": {"r²SCAN": 8.3, "PBEsol": 9.7, "RPBE": 9.7, "spread": 1.4}, "perfect crystal": {"r²SCAN": 2.6, "PBEsol": 3.5, "RPBE": 4.4, "spread": 1.8}}}}, "structures": {"of": "Zn as an interstitial, or on a site beside an interstitial Al atom, at the boundary, relaxed in r²SCAN", "cell_A": [[9.9866, 4.4662, 0.0], [0.0, 8.9323, 0.0], [0.0, 0.0, 29.5646]], "boundary_at_z_A": 14.78, "symbols": "Al Al Al Al Al Al Al Al Al Al Al Al Al Al Al Al Al Al Al Al Al Al Al Al Al Al Al Al Al Al Al Al Al Al Al Al Al Al Al Al Al Al Al Al Al Al Al Al Al Al Al Al Al Al Al Al Al Al Al Al Al Al Al Al Al Al Al Al Al Al Al Al Al Al Al Al Al Al Al Al Al Al Al Al Al Al Al Al Al Al Al Al Al Al Al Al Al Al Al Al Al Al Al Al Al Al Al Al Al Al Al Al Al Al Al Al Al Al Al Al Al Al Al Al Al Al Al Al Al Al Al Al Al Al Al Al Al Al Al Al Al Al Al Al Al Al Al Al Al Al Al Al Al Al Al Al Al Al Al Al Zn", "lowest_form_A": [[2.0, 0.94, 0.0], [2.0, 3.58, 1.27], [0.0, 1.78, 1.97], [0.0, 1.78, 27.6], [2.0, 3.58, 28.3], [4.0, 5.4, 0.0], [4.0, 8.05, 1.27], [2.0, 6.25, 1.97], [2.0, 6.25, 27.6], [4.0, 8.05, 28.3], [7.99, 5.4, 0.0], [7.99, 8.05, 1.27], [5.99, 6.25, 1.97], [5.99, 6.25, 27.6], [7.99, 8.05, 28.3], [5.99, 9.87, 0.0], [5.99, 12.52, 1.27], [4.0, 10.72, 1.97], [4.0, 10.72, 27.6], [5.99, 12.52, 28.3], [9.99, 9.87, 0.0], [9.99, 12.52, 1.27], [7.99, 10.72, 1.97], [7.99, 10.72, 27.6], [9.99, 12.52, 28.3], [2.0, 0.02, 2.9], [2.0, 2.67, 3.84], [-0.0, 0.89, 4.69], [-0.0, 3.57, 5.58], [2.0, 1.77, 6.48], [0.0, -0.02, 7.37], [-0.0, 2.66, 8.26], [2.0, 0.86, 9.15], [2.0, 3.56, 9.99], [-0.01, 1.76, 10.9], [-0.01, 4.43, 11.85], [2.0, 2.7, 12.58], [-0.09, 0.83, 13.48], [-0.02, 3.56, 14.79], [-0.1, 0.86, 16.1], [2.0, 2.72, 16.99], [-0.01, 4.46, 17.73], [-0.01, 1.79, 18.67], [2.0, 3.58, 19.59], [2.0, 0.88, 20.42], [-0.0, 2.68, 21.32], [0.0, -0.0, 22.2], [2.0, 1.78, 23.09], [-0.0, 3.58, 23.99], [-0.0, 0.9, 24.88], [2.0, 2.66, 25.73], [2.0, 0.02, 26.67], [4.0, 4.49, 2.89], [3.99, 7.13, 3.84], [1.99, 5.36, 4.68], [2.0, 8.04, 5.58], [4.0, 6.24, 6.48], [2.0, 4.46, 7.35], [2.0, 7.12, 8.26], [4.0, 5.33, 9.15], [4.0, 8.01, 10.06], [2.0, 6.23, 10.92], [2.0, 8.88, 11.86], [3.99, 7.11, 12.79], [2.0, 5.28, 13.5], [2.01, 7.84, 14.78], [2.0, 5.31, 16.07], [3.99, 7.14, 16.79], [2.0, 8.91, 17.71], [2.0, 6.26, 18.66], [4.0, 8.03, 19.52], [4.0, 5.35, 20.42], [2.0, 7.14, 21.31], [2.0, 4.47, 22.22], [4.0, 6.25, 23.09], [2.0, 8.04, 23.99], [2.0, 5.36, 24.89], [4.0, 7.13, 25.73], [3.99, 4.48, 26.67], [7.99, 4.49, 2.89], [7.99, 7.13, 3.84], [5.99, 5.36, 4.69], [5.99, 8.04, 5.58], [7.99, 6.24, 6.47], [5.99, 4.45, 7.37], [6.0, 7.13, 8.26], [7.99, 5.33, 9.15], [8.01, 8.01, 10.06], [6.0, 6.24, 10.91], [6.02, 8.88, 11.83], [8.0, 7.14, 12.81], [6.01, 5.35, 13.51], [6.0, 7.99, 14.79], [6.0, 5.37, 16.07], [8.0, 7.16, 16.78], [6.03, 8.9, 17.75], [6.0, 6.26, 18.66], [8.0, 8.02, 19.52], [7.99, 5.35, 20.42], [6.0, 7.15, 21.31], [5.99, 4.46, 22.2], [7.99, 6.25, 23.1], [5.99, 8.04, 23.99], [5.99, 5.36, 24.88], [7.99, 7.13, 25.73], [7.99, 4.48, 26.67], [5.99, 8.95, 2.89], [5.99, 11.6, 3.83], [3.99, 9.83, 4.69], [4.0, 12.5, 5.58], [6.0, 10.7, 6.48], [4.0, 8.91, 7.37], [4.0, 11.59, 8.26], [6.0, 9.8, 9.15], [5.99, 12.47, 10.06], [4.01, 10.69, 10.9], [4.01, 13.36, 11.85], [5.99, 11.6, 12.81], [4.09, 9.76, 13.48], [4.04, 12.48, 14.79], [4.1, 9.78, 16.1], [5.99, 11.63, 16.78], [4.01, 13.39, 17.73], [4.01, 10.72, 18.67], [5.99, 12.49, 19.52], [6.0, 9.81, 20.42], [4.0, 11.61, 21.32], [3.99, 8.93, 22.2], [5.99, 10.71, 23.1], [3.99, 12.51, 23.99], [3.99, 9.83, 24.88], [5.99, 11.6, 25.73], [5.99, 8.95, 26.67], [9.99, 8.95, 2.89], [9.98, 11.6, 3.83], [7.99, 9.83, 4.69], [7.99, 12.5, 5.58], [9.99, 10.71, 6.48], [7.99, 8.92, 7.37], [7.99, 11.6, 8.26], [9.98, 9.8, 9.15], [9.99, 12.47, 10.06], [7.99, 10.7, 10.91], [7.96, 13.34, 11.83], [10.0, 11.58, 12.8], [7.99, 9.81, 13.51], [8.0, 12.46, 14.79], [7.98, 9.83, 16.07], [10.0, 11.61, 16.78], [7.96, 13.37, 17.75], [7.99, 10.73, 18.66], [9.99, 12.5, 19.52], [9.98, 9.82, 20.42], [7.99, 11.61, 21.31], [7.99, 8.93, 22.2], [9.98, 10.71, 23.09], [7.99, 12.51, 23.99], [7.99, 9.83, 24.88], [9.99, 11.6, 25.73], [9.98, 8.95, 26.67], [2.0, 10.52, 14.79]], "top_of_the_easiest_route_A": [[2.0, 0.94, 0.0], [2.0, 3.58, 1.27], [0.0, 1.78, 1.97], [0.0, 1.78, 27.6], [2.0, 3.58, 28.3], [4.0, 5.4, 0.0], [4.0, 8.05, 1.27], [2.0, 6.25, 1.97], [2.0, 6.25, 27.6], [4.0, 8.05, 28.3], [7.99, 5.4, 0.0], [7.99, 8.05, 1.27], [5.99, 6.25, 1.97], [5.99, 6.25, 27.6], [7.99, 8.05, 28.3], [5.99, 9.87, 0.0], [5.99, 12.52, 1.27], [4.0, 10.72, 1.97], [4.0, 10.72, 27.6], [5.99, 12.52, 28.3], [9.99, 9.87, 0.0], [9.99, 12.52, 1.27], [7.99, 10.72, 1.97], [7.99, 10.72, 27.6], [9.99, 12.52, 28.3], [2.0, 0.0, 2.89], [2.0, 2.64, 3.83], [-0.0, 0.85, 4.68], [0.0, 3.52, 5.58], [2.0, 1.71, 6.47], [0.0, -0.09, 7.36], [0.01, 2.57, 8.26], [2.0, 0.76, 9.14], [2.01, 3.43, 10.06], [0.03, 1.65, 10.92], [0.01, 4.28, 11.85], [2.06, 2.49, 12.84], [0.02, 0.74, 13.51], [-0.04, 3.52, 14.77], [0.02, 1.0, 16.07], [1.94, 2.9, 16.95], [0.01, 4.58, 17.8], [-0.01, 1.9, 18.68], [2.01, 3.68, 19.58], [2.01, 0.98, 20.42], [-0.0, 2.76, 21.32], [0.0, 0.07, 22.2], [2.0, 1.84, 23.09], [-0.0, 3.63, 23.99], [-0.0, 0.94, 24.88], [2.0, 2.69, 25.73], [2.0, 0.04, 26.67], [3.99, 4.47, 2.89], [3.99, 7.1, 3.83], [2.0, 5.32, 4.69], [2.0, 7.98, 5.58], [4.0, 6.17, 6.47], [2.0, 4.37, 7.37], [2.0, 7.04, 8.25], [4.0, 5.22, 9.15], [4.0, 7.88, 10.04], [2.0, 6.1, 10.9], [1.96, -0.2, 11.8], [4.0, 6.92, 12.78], [1.97, 5.16, 13.5], [1.87, 7.74, 14.63], [1.96, 5.45, 16.08], [3.98, 7.36, 16.63], [2.01, 9.04, 17.74], [2.02, 6.39, 18.65], [4.01, 8.15, 19.47], [4.0, 5.47, 20.42], [2.01, 7.24, 21.3], [2.01, 4.54, 22.21], [3.99, 6.32, 23.09], [2.0, 8.1, 23.99], [2.0, 5.4, 24.89], [4.0, 7.16, 25.73], [3.99, 4.5, 26.67], [7.99, 4.47, 2.9], [7.99, 7.1, 3.83], [5.99, 5.32, 4.68], [5.99, 7.98, 5.58], [8.0, 6.17, 6.47], [6.0, 4.38, 7.35], [6.0, 7.03, 8.25], [8.0, 5.23, 9.15], [8.01, 7.89, 10.03], [6.0, 6.1, 10.9], [6.03, 8.73, 11.79], [8.02, 6.99, 12.75], [6.03, 5.16, 13.5], [6.11, 7.71, 14.66], [6.02, 5.41, 16.08], [8.01, 7.24, 16.8], [5.96, 9.06, 17.62], [5.99, 6.39, 18.63], [7.97, 8.14, 19.51], [7.99, 5.45, 20.42], [5.99, 7.24, 21.3], [5.99, 4.54, 22.22], [7.99, 6.31, 23.09], [5.99, 8.1, 23.98], [5.99, 5.4, 24.89], [7.99, 7.16, 25.73], [7.99, 4.5, 26.67], [5.99, 8.94, 2.89], [5.99, 11.57, 3.83], [3.99, 9.78, 4.68], [4.0, 12.45, 5.58], [6.0, 10.64, 6.47], [4.0, 8.84, 7.36], [4.0, 11.51, 8.24], [6.0, 9.69, 9.14], [6.0, 12.37, 10.01], [3.99, 10.58, 10.88], [3.99, 13.22, 11.86], [6.0, 11.49, 12.65], [5.63, 10.3, 14.99], [4.0, 12.64, 14.92], [2.86, 10.1, 15.35], [6.04, 11.81, 17.0], [4.0, 13.55, 17.73], [4.0, 10.83, 18.59], [5.99, 12.63, 19.59], [6.0, 9.91, 20.39], [4.0, 11.69, 21.29], [4.0, 9.0, 22.19], [5.99, 10.77, 23.08], [3.99, 12.56, 23.99], [3.99, 9.87, 24.87], [6.0, 11.63, 25.73], [5.99, 8.97, 26.67], [9.99, 8.94, 2.89], [9.99, 11.57, 3.83], [7.99, 9.78, 4.68], [7.99, 12.45, 5.58], [9.99, 10.64, 6.47], [7.99, 8.84, 7.36], [7.99, 11.5, 8.25], [9.99, 9.69, 9.15], [9.98, 12.36, 10.04], [7.99, 10.57, 10.9], [8.01, 13.24, 11.84], [9.94, 11.45, 12.76], [7.98, 9.67, 13.5], [8.02, 12.44, 14.79], [8.11, 9.91, 16.09], [10.0, 11.74, 16.81], [8.02, 13.5, 17.75], [8.01, 10.83, 18.69], [9.99, 12.6, 19.54], [10.0, 9.91, 20.44], [8.0, 11.7, 21.32], [7.99, 9.0, 22.2], [9.99, 10.78, 23.1], [7.99, 12.56, 23.99], [7.99, 9.87, 24.88], [9.99, 11.62, 25.74], [9.98, 8.97, 26.67], [4.0, 9.45, 13.24]]}, "run_times": ["search for forms and paths on the learned potential PET-MAD, 22 runs (107 to 161 atoms): 2 to 1,056 s each on 8 vCPUs (AMD EPYC, Intel Xeon).", "search for forms and paths on the learned potential PET-MAD, 2 runs (159 to 161 atoms): 1,514 to 6,442 s each on 16 vCPUs (AMD EPYC).", "r²SCAN relaxations of forms, paths and saddles in the DFT code, 36 runs (107 to 161 atoms): 57 to 718 s each on 8 vCPUs (AMD EPYC).", "r²SCAN single point, with a search for lower electronic states, in the DFT code, 2 runs (160 atoms): 138 to 189 s each on 16 vCPUs (AMD EPYC).", "PBEsol stresses of the perfect crystal, for its lattice, in the DFT code (1 atoms): 4 s on 16 vCPUs (AMD EPYC).", "PBEsol single point, with a search for lower electronic states, in the DFT code, 2 runs (160 atoms): 94 to 111 s each on 16 vCPUs (AMD EPYC).", "RPBE stresses of the perfect crystal, for its lattice, in the DFT code (1 atoms): 4 s on 16 vCPUs (AMD EPYC).", "RPBE single point, with a search for lower electronic states, in the DFT code, 2 runs (160 atoms): 113 to 114 s each on 16 vCPUs (AMD EPYC).", "r²SCAN single point, with a search for lower electronic states, in the DFT code, 21 runs (159 to 161 atoms): 16 to 24 s each on one H200.", "r²SCAN single point, with a search for lower electronic states, in the DFT code (159 atoms): 20 s on one H100.", "PBEsol single point, with a search for lower electronic states, in the DFT code, 9 runs (159 to 161 atoms): 12 to 17 s each on one H200.", "RPBE single point, with a search for lower electronic states, in the DFT code, 9 runs (159 to 161 atoms): 13 to 18 s each on one H200.", "RPBE single point, with a search for lower electronic states, in the DFT code (159 atoms): 14 s on one H100.", "PBEsol single point, with a search for lower electronic states, in the DFT code (161 atoms): 21 s on one H100.", "r²SCAN single point, with a search for lower electronic states, in the DFT code, 6 runs (107 to 108 atoms): 83 to 119 s each on 8 vCPUs (AMD EPYC).", "PBEsol single point, with a search for lower electronic states, in the DFT code, 5 runs (107 to 108 atoms): 39 to 53 s each on 8 vCPUs (AMD EPYC).", "RPBE single point, with a search for lower electronic states, in the DFT code, 5 runs (107 to 108 atoms): 44 to 50 s each on 8 vCPUs (AMD EPYC)."]}